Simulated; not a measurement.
{"material": "Fm-3m ZrN(100) on I-42d CdGeAs₂(110)", "family": "metals on semiconductors and insulators", "design": {"substrate": "CdGeAs2", "film": "ZrN", "fit": 1}, "method": "One abrupt interface between two stoichiometric slabs in vacuum, at 0 K, with the film strained to the substrate. Indices are on the axes of each space group's standard setting. Each crystal was relaxed beforehand in r²SCAN+rVV10 in VASP. The learned potential PET-MAD ranked its faces and endings, and with D3 chose the arrangement, and but for magnetic metals and some other magnets set the film's thinning and inner displacements and each slab's far face, which DFT holds as they are. r²SCAN+rVV10 in our DFT code (PAW, 480 eV, dipole correction) relaxed up to 6 Å on each side of the interface, and the same atoms of each slab alone, for up to three pairs of endings. The values are those of the pair with the highest work of separation less the cost of its two cuts, which is the potential's less what the bare slabs gain in DFT. Band edges are those of the unstrained bulk crystals in HSE06, plus any spin–orbit shift from r²SCAN in VASP, lined up by the atoms' potentials in each slab's middle, and followed to the interface along any field there.", "check_against_measurements": {"summary": "The barriers were compared with published measurements on 249 pairs, whatever face was measured and with a pair's two barriers related by its measured gap, and were 0.45 eV off for electrons and 0.53 for holes (root mean square), with the largest misses on wide gaps. Their differences between two substrates under one metal beat predicting none, though for electrons only narrowly without the gaps of over 5 eV, but those between two metals on one substrate didn't: they were 0.44 eV off against 0.38, though 70% of those measured at 0.2 eV or more had the right sign. The works were compared with those of 62 pairs, mostly from liquid drops on ceramics or glass and then raised by 28% (the median by which the solid metals' calculated surface energies exceed their liquids' measured surface tensions), and were 0.76 J/m² too high on average, most of all on nitrides, SiC and diamond, and their differences were worse than predicting none (1.04 against 0.54 J/m²). The dipole is unchecked. Where two metals' barriers were calculated to differ by 0.65 eV or more, the measured difference was typically a third of that, so a ranking of metals is the calculation's, and may not hold in real contacts. The 25 electron barriers that were calculated at 0.6 eV or less, with 1.5 eV or more for holes, were 0.5 eV too low on average. About a fifth of the library was added after this comparison: most of its magnets, ordered alloys and semimetals, every crystal of over 24 atoms, and those with Pr, Nd or a noble gas. Eleven electron barriers with those metals, seven of them Cr's, were then 0.77 eV off, or 0.43 without Cr on BN, which was 2.2 eV too low. Three more were stopped unfinished.", "properties": {"electron barrier": {"bar": "missed, with an error in a change of substrate of 0.63 eV, against a bar of 0.40 and 1.31 for predicting no change", "least_change_taken_as_resolved": "0.65 eV"}, "hole barrier": {"bar": "missed, with an error in a change of substrate of 0.80 eV, against a bar of 0.40 and 1.71 for predicting no change", "least_change_taken_as_resolved": "0.8 eV"}}, "failed": {"a barrier's change between two metals on one substrate": "an error of 0.44 eV, against a bar of 0.40 and 0.38 for predicting no change", "work of separation": "an error in a change of 1.04 J/m², against a bar of 0.45 and 0.54 for predicting no change"}}, "known_limit": "Against measurements of liquid metals on crystals with a gap, this method's works of separation did worse than predicting no change. They are those of ideal, clean faces, and can be many times the measured ones, above all on diamond, SiC and nitrides. Our DFT code often warns that a k-mesh, which is shifted off Γ, lacks the crystal's symmetry. For 107 bulk crystals with that warning, the HSE06 gaps were within 0.1 eV of VASP's. Its effect on the slabs is untested.", "warnings": ["Nothing tests how far the two crystals would react in time, or whether this interface could be grown. Other faces, endings or oxygen contents can give very different values."], "caution": "Some of these results are doubtful; see the notes after them.", "substrate": {"formula": "CdGeAs2", "space_group": "I-42d", "lattice_lengths_A": [5.96, 5.96, 11.266], "face": "(110)", "cells_in_the_ending": 1, "outer_planes_before_relaxing": "CdGeAs₂, CdGeAs₂ at 2.2 Å", "on_the_relaxed_bare_face": "each element's outermost atom lies at a depth of 0.0 Å for As, 0.9 Å for Cd and 1.0 Å for Ge", "hse06_gap_eV": 0.45, "r2scan_rvv10_gap_without_spin_orbit_coupling_eV": 0.15, "spin_orbit_coupling_included": true, "bare_ionisation_energy_eV": 5.08, "bare_electron_affinity_eV": 4.62}, "film": {"formula": "ZrN", "space_group": "Fm-3m", "lattice_lengths_A": [4.58, 4.58, 4.58], "face": "(100)", "cells_in_the_ending": 1, "outer_planes_before_relaxing": "ZrN, ZrN at 2.3 Å", "on_the_relaxed_bare_face": "each element's outermost atom lies at a depth of 0.0 Å for N and 0.2 Å for Zr", "note": "The lattice lengths are the unstrained crystal's, and the bare levels the strained film's.", "bare_work_function_eV": 2.17}, "fit": "9 cells of ZrN(100) on 2 of CdGeAs₂(110), with [01-3] along [1-11], in 95.0 Å² and 196 atoms; the film is strained by +3.7% and −3.0% in the plane and +0.1% along its normal", "values": {"electron_barrier_eV": -0.12, "hole_barrier_eV": 0.58, "work_of_separation_J_per_m2": 1.43, "shortest_distance_across_A": 2.84, "interface_dipole_eV": -2.34}, "standard_errors": {"electron_barrier_eV": 0.2, "hole_barrier_eV": 0.2, "interface_dipole_eV": 0.2}, "definitions": {"electron_barrier_eV": "The substrate's conduction edge less the Fermi level.", "hole_barrier_eV": "The Fermi level less the substrate's valence edge.", "work_of_separation_J_per_m2": "The energy to part the interface into two relaxed slabs, with the film still strained.", "shortest_distance_across_A": "The shortest distance between an atom of the substrate and one of the film.", "interface_dipole_eV": "How far joining raises the film's levels against the substrate's, from where a common vacuum level puts them.", "standard_errors": "Rough allowances for tied endings, a field in a slab, charge in r²SCAN's bands or a semimetal's gap on the k-mesh. They aren't statistical, and leave out the method's own error."}, "search": ["the learned potential PET-MAD, with D3's dispersion, relaxed 32 placings, and has a work of separation of 1.31 J/m² for this one", "CdGeAs₂ ends, before relaxing and in one cell of its face, in CdGeAs₂, CdGeAs₂ at 2.2 Å", "ZrN ends, before relaxing and in one cell of its face, in ZrN, ZrN at 2.3 Å"], "other_endings": [], "bonding": "shortest distance across 2.84 Å (Zr–As, the film's atom first); contacts within 1.17 times their covalent radii and 0.7 Å of both atoms' shortest: Zr–As 7.4 per nm² at 2.84–3.10 Å, Zr–Ge 4.2 per nm² at 2.94–3.31 Å, Zr–Cd 3.2 per nm² at 3.30–3.62 Å", "structure": {"cell_A": [[7.035, 0.0, 0.0], [3.064, 13.498, 0.0], [0.0, 0.0, 50.4]], "symbols": "As Cd Ge As As Cd Ge As As Cd Ge As As Cd Ge As As Cd Ge As As Cd Ge As As Cd Ge As As Cd Ge As As Cd Ge As As Cd Ge As As Cd Ge As As Cd Ge As As Cd Ge As As Cd Ge As As Cd Ge As As Cd Ge As As Cd Ge As As Cd Ge As As Cd Ge As As Cd Ge As As Cd Ge As As Cd Ge As Zr N Zr N Zr N Zr N Zr N Zr N Zr N Zr N Zr N Zr N Zr N Zr N Zr N Zr N Zr N Zr N Zr N Zr N Zr N Zr N Zr N Zr N Zr N Zr N Zr N Zr N Zr N Zr N Zr N Zr N Zr N Zr N Zr N Zr N Zr N Zr N Zr N Zr N Zr N Zr N Zr N Zr N Zr N Zr N Zr N Zr N Zr N Zr N Zr N Zr N Zr N Zr N Zr N Zr N", "substrate_atoms": 88, "positions_from_the_learned_potential_A": [[2.6, 6.12, 7.32], [2.2, 3.68, 8.19], [6.55, 0.16, 8.24], [6.84, 2.53, 7.74], [6.13, 5.86, 9.74], [6.67, 13.47, 9.76], [6.01, 3.42, 9.85], [3.71, 2.6, 10.04], [7.2, 2.64, 11.86], [0.01, 0.01, 12.0], [2.5, 3.36, 12.0], [2.59, 5.81, 12.08], [3.58, 2.43, 13.97], [6.04, 3.37, 14.09], [3.52, 0.0, 14.09], [6.25, 6.0, 14.21], [2.73, 6.0, 16.07], [2.52, 3.37, 16.19], [7.03, 0.0, 16.19], [7.1, 2.43, 16.32], [6.1, 5.81, 18.18], [3.52, 0.0, 18.3], [6.04, 3.37, 18.3], [3.72, 2.63, 18.42], [7.24, 2.63, 20.29], [7.03, 0.0, 20.41], [2.52, 3.37, 20.41], [2.59, 5.81, 20.53], [3.58, 2.43, 22.4], [6.04, 3.37, 22.52], [3.52, 0.0, 22.52], [6.25, 6.0, 22.64], [2.72, 5.99, 24.51], [2.6, 3.38, 24.63], [7.03, 0.05, 24.59], [7.18, 2.49, 24.76], [6.12, 5.82, 26.65], [6.58, 13.47, 26.67], [6.21, 3.35, 26.83], [3.91, 2.58, 26.77], [7.58, 2.59, 28.85], [9.63, 13.49, 28.55], [3.04, 3.27, 28.91], [2.35, 5.69, 28.96], [7.64, 12.87, 7.32], [7.25, 10.42, 8.19], [4.57, 6.91, 8.24], [4.85, 9.28, 7.74], [4.15, 12.61, 9.74], [1.62, 6.72, 9.76], [4.02, 10.17, 9.85], [8.76, 9.35, 10.04], [5.22, 9.39, 11.86], [5.06, 6.76, 12.0], [7.55, 10.11, 12.0], [7.64, 12.56, 12.08], [8.63, 9.18, 13.97], [4.06, 10.12, 14.09], [8.57, 6.75, 14.09], [4.26, 12.75, 14.21], [7.78, 12.75, 16.07], [7.57, 10.12, 16.19], [5.05, 6.75, 16.19], [5.11, 9.18, 16.32], [4.12, 12.56, 18.18], [8.57, 6.75, 18.3], [4.06, 10.12, 18.3], [8.77, 9.38, 18.42], [5.26, 9.38, 20.29], [5.05, 6.75, 20.41], [7.57, 10.12, 20.41], [7.64, 12.56, 20.53], [8.63, 9.18, 22.4], [4.06, 10.12, 22.52], [8.57, 6.75, 22.52], [4.26, 12.75, 22.64], [7.79, 12.72, 24.47], [7.46, 10.1, 24.56], [5.04, 6.74, 24.63], [5.0, 9.19, 24.78], [4.06, 12.6, 26.59], [8.56, 6.78, 26.71], [3.79, 10.17, 26.69], [8.53, 9.38, 26.82], [4.83, 9.55, 28.78], [4.6, 6.97, 28.44], [7.29, 9.96, 28.9], [7.22, 12.44, 29.04], [7.66, 6.44, 42.89], [1.28, 4.19, 43.08], [5.53, 5.69, 40.71], [7.66, 6.44, 40.74], [7.66, 6.44, 38.43], [6.99, 8.69, 38.43], [5.53, 5.69, 36.14], [7.66, 6.44, 36.14], [7.66, 6.44, 33.87], [5.52, 5.68, 33.81], [5.52, 5.68, 31.67], [7.61, 6.45, 31.59], [9.12, 9.44, 42.89], [2.75, 7.19, 43.08], [6.99, 8.69, 40.71], [9.12, 9.44, 40.74], [9.12, 9.44, 38.43], [8.46, 11.69, 38.43], [6.99, 8.69, 36.14], [9.12, 9.44, 36.14], [9.12, 9.44, 33.85], [7.0, 8.69, 33.78], [7.01, 8.69, 31.54], [9.16, 9.41, 31.6], [4.87, 7.94, 42.89], [5.53, 5.69, 43.08], [2.74, 7.19, 40.71], [4.87, 7.94, 40.74], [4.87, 7.94, 38.43], [4.21, 10.19, 38.43], [2.75, 7.19, 36.14], [4.87, 7.94, 36.14], [4.86, 7.94, 33.86], [2.74, 7.18, 33.77], [2.74, 7.13, 31.51], [4.88, 7.9, 31.61], [3.55, 12.44, 42.89], [4.21, 10.19, 43.08], [8.45, 11.69, 40.71], [3.55, 12.44, 40.74], [3.55, 12.44, 38.43], [6.86, 1.19, 38.43], [8.46, 11.69, 36.14], [3.55, 12.44, 36.14], [3.55, 12.44, 33.84], [8.46, 11.69, 33.75], [8.46, 11.68, 31.47], [3.56, 12.43, 31.5], [6.33, 10.94, 42.89], [7.0, 8.69, 43.08], [4.21, 10.19, 40.71], [6.33, 10.94, 40.74], [6.33, 10.94, 38.43], [5.67, 13.19, 38.43], [4.21, 10.19, 36.14], [6.33, 10.94, 36.14], [6.34, 10.94, 33.87], [4.21, 10.18, 33.79], [4.21, 10.17, 31.53], [6.31, 10.91, 31.68], [1.94, 1.94, 42.89], [5.67, 13.19, 43.08], [6.85, 1.19, 40.71], [1.95, 1.94, 40.74], [1.94, 1.94, 38.43], [1.28, 4.19, 38.43], [6.86, 1.19, 36.14], [1.94, 1.94, 36.14], [1.94, 1.95, 33.87], [6.86, 1.2, 33.78], [6.86, 1.24, 31.56], [1.94, 1.89, 31.64], [4.73, 0.44, 42.89], [8.46, 11.69, 43.08], [5.67, 13.19, 40.71], [4.73, 0.44, 40.74], [4.73, 0.44, 38.43], [4.07, 2.69, 38.43], [5.67, 13.19, 36.14], [4.73, 0.44, 36.14], [4.73, 0.44, 33.86], [5.68, 13.18, 33.76], [5.71, 13.16, 31.53], [4.75, 0.53, 31.64], [3.41, 4.94, 42.89], [4.07, 2.69, 43.08], [1.28, 4.19, 40.71], [3.41, 4.94, 40.74], [3.41, 4.94, 38.43], [2.75, 7.19, 38.43], [1.28, 4.19, 36.14], [3.41, 4.94, 36.14], [3.37, 4.93, 33.88], [1.28, 4.18, 33.76], [1.26, 4.21, 31.29], [3.42, 4.92, 31.71], [6.19, 3.44, 42.89], [6.86, 1.19, 43.08], [4.07, 2.69, 40.71], [6.19, 3.44, 40.74], [6.19, 3.44, 38.43], [5.53, 5.69, 38.43], [4.07, 2.69, 36.14], [6.19, 3.44, 36.14], [6.21, 3.44, 33.87], [4.06, 2.69, 33.81], [4.04, 2.7, 31.58], [6.15, 3.47, 31.63]], "relaxed_positions_A": [[2.6, 6.12, 7.32], [2.2, 3.68, 8.19], [6.55, 0.16, 8.24], [6.84, 2.53, 7.74], [6.13, 5.86, 9.74], [6.67, 13.47, 9.76], [6.01, 3.42, 9.85], [3.71, 2.6, 10.04], [7.2, 2.64, 11.86], [0.01, 0.01, 12.0], [2.5, 3.36, 12.0], [2.59, 5.81, 12.08], [3.58, 2.43, 13.97], [6.04, 3.37, 14.09], [3.52, 0.0, 14.09], [6.25, 6.0, 14.21], [2.73, 6.0, 16.07], [2.52, 3.37, 16.19], [7.03, 0.0, 16.19], [7.1, 2.43, 16.32], [6.1, 5.81, 18.18], [3.52, 0.0, 18.3], [6.04, 3.37, 18.3], [3.72, 2.63, 18.42], [7.24, 2.63, 20.29], [7.03, 0.0, 20.41], [2.52, 3.37, 20.41], [2.59, 5.81, 20.53], [3.58, 2.43, 22.4], [6.04, 3.37, 22.52], [3.52, 0.0, 22.52], [6.25, 6.0, 22.64], [2.73, 5.98, 24.5], [2.61, 3.37, 24.64], [7.04, 0.05, 24.59], [7.17, 2.48, 24.76], [6.15, 5.8, 26.65], [6.59, 13.46, 26.69], [6.19, 3.32, 26.83], [3.88, 2.58, 26.79], [7.51, 2.62, 28.87], [9.62, 13.51, 28.53], [2.95, 3.29, 28.9], [2.36, 5.71, 28.99], [7.64, 12.87, 7.32], [7.25, 10.42, 8.19], [4.57, 6.91, 8.24], [4.85, 9.28, 7.74], [4.15, 12.61, 9.74], [1.62, 6.72, 9.76], [4.02, 10.17, 9.85], [8.76, 9.35, 10.04], [5.22, 9.39, 11.86], [5.06, 6.76, 12.0], [7.55, 10.11, 12.0], [7.64, 12.56, 12.08], [8.63, 9.18, 13.97], [4.06, 10.12, 14.09], [8.57, 6.75, 14.09], [4.26, 12.75, 14.21], [7.78, 12.75, 16.07], [7.57, 10.12, 16.19], [5.05, 6.75, 16.19], [5.11, 9.18, 16.32], [4.12, 12.56, 18.18], [8.57, 6.75, 18.3], [4.06, 10.12, 18.3], [8.77, 9.38, 18.42], [5.26, 9.38, 20.29], [5.05, 6.75, 20.41], [7.57, 10.12, 20.41], [7.64, 12.56, 20.53], [8.63, 9.18, 22.4], [4.06, 10.12, 22.52], [8.57, 6.75, 22.52], [4.26, 12.75, 22.64], [7.79, 12.74, 24.47], [7.44, 10.12, 24.55], [5.05, 6.73, 24.64], [4.99, 9.18, 24.79], [4.07, 12.58, 26.59], [8.6, 6.78, 26.72], [3.79, 10.15, 26.71], [8.51, 9.39, 26.81], [4.88, 9.54, 28.76], [4.6, 6.95, 28.42], [7.34, 9.97, 28.9], [7.25, 12.44, 29.06], [7.65, 6.43, 42.89], [1.28, 4.18, 43.08], [5.53, 5.68, 40.71], [7.65, 6.43, 40.74], [7.65, 6.43, 38.43], [6.99, 8.68, 38.43], [5.53, 5.68, 36.14], [7.65, 6.43, 36.14], [7.66, 6.44, 33.87], [5.53, 5.69, 33.81], [5.52, 5.67, 31.66], [7.61, 6.45, 31.63], [9.12, 9.43, 42.89], [2.74, 7.18, 43.08], [6.99, 8.68, 40.71], [9.12, 9.43, 40.74], [9.12, 9.43, 38.43], [8.45, 11.68, 38.43], [6.99, 8.68, 36.14], [9.12, 9.43, 36.14], [9.13, 9.43, 33.86], [7.0, 8.68, 33.79], [7.02, 8.69, 31.55], [9.16, 9.41, 31.62], [4.87, 7.93, 42.89], [5.53, 5.68, 43.08], [2.74, 7.18, 40.71], [4.87, 7.93, 40.74], [4.87, 7.93, 38.43], [4.21, 10.18, 38.43], [2.74, 7.18, 36.14], [4.87, 7.93, 36.14], [4.86, 7.95, 33.86], [2.74, 7.18, 33.78], [2.74, 7.12, 31.52], [4.88, 7.91, 31.63], [3.54, 12.43, 42.89], [4.21, 10.18, 43.08], [8.45, 11.68, 40.71], [3.54, 12.43, 40.74], [3.54, 12.43, 38.43], [6.85, 1.18, 38.43], [8.45, 11.68, 36.14], [3.54, 12.43, 36.14], [3.55, 12.43, 33.84], [8.46, 11.69, 33.76], [8.45, 11.67, 31.51], [3.56, 12.43, 31.53], [6.33, 10.93, 42.89], [6.99, 8.68, 43.08], [4.2, 10.18, 40.71], [6.33, 10.93, 40.74], [6.33, 10.93, 38.43], [5.67, 13.18, 38.43], [4.21, 10.18, 36.14], [6.33, 10.93, 36.14], [6.34, 10.92, 33.87], [4.21, 10.19, 33.79], [4.21, 10.16, 31.53], [6.31, 10.91, 31.69], [1.94, 1.93, 42.89], [5.67, 13.18, 43.08], [6.85, 1.18, 40.71], [1.94, 1.93, 40.74], [1.94, 1.93, 38.43], [1.28, 4.18, 38.43], [6.85, 1.18, 36.14], [1.94, 1.93, 36.14], [1.94, 1.94, 33.87], [6.85, 1.18, 33.8], [6.86, 1.25, 31.58], [1.94, 1.88, 31.65], [4.73, 0.43, 42.89], [8.46, 11.68, 43.08], [5.67, 13.18, 40.71], [4.73, 0.43, 40.74], [4.73, 0.44, 38.43], [4.07, 2.68, 38.43], [5.67, 13.18, 36.14], [4.73, 0.44, 36.14], [4.73, 0.44, 33.87], [5.67, 13.18, 33.76], [5.71, 13.15, 31.53], [4.75, 0.53, 31.68], [3.41, 4.93, 42.89], [4.07, 2.68, 43.08], [1.28, 4.18, 40.71], [3.41, 4.93, 40.74], [3.41, 4.93, 38.43], [2.74, 7.18, 38.43], [1.28, 4.18, 36.14], [3.41, 4.93, 36.14], [3.38, 4.92, 33.89], [1.27, 4.19, 33.75], [1.27, 4.21, 31.41], [3.42, 4.91, 31.72], [6.19, 3.43, 42.89], [6.85, 1.18, 43.08], [4.07, 2.68, 40.71], [6.19, 3.43, 40.74], [6.19, 3.43, 38.43], [5.53, 5.68, 38.43], [4.07, 2.68, 36.14], [6.19, 3.43, 36.14], [6.2, 3.43, 33.88], [4.06, 2.69, 33.81], [4.03, 2.7, 31.57], [6.15, 3.47, 31.66]], "largest_force_eV_per_A": 0.026}, "notes_on_the_results": {"warnings": ["The Fermi level has reached r²SCAN's own conduction band, whose carriers hold it back, so the barriers are less sure. The edges are read just behind the relaxed atoms.", "A negative barrier's size isn't reliable, since the edges were corrected after the charge had settled, and the k-mesh misses the band's extremum. It means that there is little or no barrier, and that the other is about the gap."]}, "run_times": ["structure search with the learned potential PET-MAD and D3 (196 atoms): 330 s on 16 vCPUs (AMD EPYC).", "r²SCAN+rVV10 potentials and edges of a bulk crystal in our DFT code (8 atoms): 8 s on 16 vCPUs (AMD EPYC).", "HSE06 band edges of a bulk crystal in our DFT code (8 atoms): 21 s on 16 vCPUs (AMD EPYC).", "r²SCAN+rVV10 relaxation of a slab in our DFT code, 3 runs (88 to 196 atoms): 149 to 629 s each on 16 vCPUs (AMD EPYC, Intel Xeon).", "r²SCAN+rVV10 single point of a slab in our DFT code (196 atoms): 961 s on 60 vCPUs (Intel Xeon).", "r²SCAN+rVV10 single point of a slab in our DFT code, 2 runs (88 to 108 atoms): 122 to 230 s each on 16 vCPUs (AMD EPYC)."]}